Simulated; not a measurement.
{"formula": "Lu4Zr3O12", "space_group": "P1", "property": "surface energy and band edges", "of": {"face": "(1 1 1)", "terminations": ["2 O, with O at 0.13 Å and 3 O at 0.57 Å beneath it as cut", "3 O, with 2 O at 0.38 Å beneath it as cut"]}, "method": {"name": "r²SCAN on a slab", "program": "dft"}, "notes": ["The cut breaks 10.0 Lu–O (2.21 to 2.38 Å) and 5.0 Zr–O (2.12 to 2.23 Å) bonds per nm², for the two new faces together.", "The slab's two sides differ, so its energy and stress are their means, and any pair of numbers is in the order of the terminations.", "The slab is bare and stoichiometric. A learned potential (PET-OMat) chose its cut.", "The remaining notes are on the crystal's structure and ground state.", "The gap in r²SCAN is typically 20 to 30% too narrow, by our tests."], "caution": "Some of these results are doubtful; see the notes after them.", "structure": {"cell": {"a": 6.299, "b": 6.316, "c": 6.323, "alpha": 99.11, "beta": 99.59, "gamma": 99.35}, "sites": [["Lu", "1a", 0, 0, 0], ["Lu", "1a", 0.0888, 0.5499, 0.2497], ["Lu", "1a", 0.5334, 0.2961, 0.1751], ["Lu", "1a", 0.7014, 0.8251, 0.469], ["Zr", "1a", 0.2505, 0.0791, 0.5487], ["Zr", "1a", 0.3924, 0.6916, 0.8607], ["Zr", "1a", 0.7807, 0.3843, 0.7216], ["O", "1a", 0.0733, 0.5954, 0.9026], ["O", "1a", 0.2138, 0.256, 0.2942], ["O", "1a", 0.3155, 0.7618, 0.544], ["O", "1a", 0.3358, 0.0069, 0.9359], ["O", "1a", 0.4482, 0.3698, 0.7642], ["O", "1a", 0.4697, 0.6304, 0.1752], ["O", "1a", 0.5707, 0.1211, 0.4586], ["O", "1a", 0.7136, 0.7542, 0.8036], ["O", "1a", 0.817, 0.5025, 0.442], ["O", "1a", 0.8163, 0.2733, 0.0268], ["O", "1a", 0.9744, 0.125, 0.6782], ["O", "1a", 0.9806, 0.8699, 0.2945]], "relaxed_in": "r²SCAN", "starting_structure": "a guess, made by putting other elements into another crystal's structure, and relaxing or resizing it with learned potentials", "slab": {"atoms": 114, "thickness_A": 18.0, "surface_cell": {"a": 9.62, "b": 9.64, "gamma": 59.9}}}, "values": {"mean_surface_energy_J_per_m2": null, "ionisation_energy_eV": null, "electron_affinity_eV": null}, "ground_state": {"method": "r²SCAN", "program": "dft", "energy_above_hull_meV_per_atom": 0, "magnetic_order": "none"}, "notes_on_the_results": {"notes": ["As cut, the slab has an electric field inside, from a polar cut or from charge that passes between its sides, and it wasn't relaxed. Another termination of this face needn't have one. Such a field tilts a slab's levels, and makes its energy depend on its thickness. So its figures are unreliable, and none is given as a value."], "on_the_method": {"known_error": "None applies, since it gives no value."}}, "run_times": {"this_property": ["The learned potential PET-OMat, first guess at the structure, which DFT may not use (19 atoms): 8 s on 4 vCPUs (Intel Xeon).", "The learned potential PET-OMat, screening and relaxations of candidate slabs, 6 runs (at most 128 atoms): from 67 s (1 face) to 10 min (22 faces) on 16 vCPUs, summing to 18 min.", "r²SCAN single point, 14 runs: from 8 s (19 atoms, 84 k-points) to 7.1 min (171 atoms, 6 k-points, cell with vacuum) on 16 vCPUs, summing to 31 min.", "r²SCAN single point (19 atoms, 56 k-points): 26 s on 4 vCPUs (Intel Xeon).", "r²SCAN relaxation in a fixed cell, 2 runs (4 k-points, cell with vacuum): 3.6 min (171 atoms, 7 steps) and 4.4 min (114 atoms, 6 steps) on 16 vCPUs.", "r²SCAN single point with band energies (171 atoms, 6 k-points, bands at 17 k-points, cell with vacuum): 9.4 min on 16 vCPUs (Intel Xeon).", "r²SCAN single point with band energies, 2 runs (19 atoms, bands at 1 k-point): 11 s (3×3×3 k-mesh) and 14 s (36 k-points) on 4 vCPUs (AMD EPYC).", "HSE06 single point with band energies (19 atoms, 3×3×3 k-mesh, bands at 9 k-points): 55 s on 16 vCPUs (Intel Xeon).", "HSE06 single point (114 atoms, 2 k-points, cell with vacuum): 2.2 min on 16 vCPUs (AMD EPYC).", "Together these used 19 vCPU-hours.", "These runs were for 6 cuts of its faces together."]}}